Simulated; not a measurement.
{"series": "S at the Σ7 (21-30)[0001] symmetric tilt boundary of hcp metals", "what_changes": "the host", "about": "These values are gathered from the members' own records, and the series may have further members that aren't given here. A pair of members is compared in the methods that have both. The methods disagree on it if two put it in opposite orders, each by more than any stated margin, and it's otherwise too close to tell if one is within that margin. Signs are counted likewise. A percentage is null where the mean size is within the margin. Agreement between methods doesn't show that they're right.", "quantities": [{"quantity": "segregation energy, in eV: the guest's lowest form at the boundary less its lowest in the bulk, so negative where it's bound", "methods_and_checks": [{"for": ["Co"], "about": "In our tests on 14 cases in metals, twice the area moved the lowest segregation energy by 0.04 eV on average (6% of the mean size, and at most 0.20 eV), and the change in the work of separation by 0.05 eV on average (5% of the mean size, and at most 0.39 eV). Harder searches on other potentials found a form over 0.05 eV lower, in the bulk or at the boundary, in none of 40 random cases, and on the faces in 1 of 40. This sort missed its lab check, of segregation energies in metals. Differences between guests' enthalpies in one metal were off by 0.43 eV, or 139% of their measured size. The median of three of our higher-energy boundaries stood for a polycrystal. Ours is the lowest site's energy at 0 K, while a measurement is made hot, and averages over many sites."}, {"for": ["Ru"], "about": "r²SCAN relaxations, from a learned potential's search, with the other methods as single points on those structures, scaled to their own lattices. They're at 0 K, with one guest in a small periodic cell. In our tests on 14 cases in metals, twice the area moved the lowest segregation energy by 0.04 eV on average (6% of the mean size, and at most 0.20 eV), and the change in the work of separation by 0.05 eV on average (5% of the mean size, and at most 0.39 eV). Harder searches on other potentials found a form over 0.05 eV lower, in the bulk or at the boundary, in none of 40 random cases, and on the faces in 1 of 40. This sort missed its lab check, of segregation energies in metals. Differences between guests' enthalpies in one metal were off by 0.43 eV, or 139% of their measured size. The median of three of our higher-energy boundaries stood for a polycrystal. Ours is the lowest site's energy at 0 K, while a measurement is made hot, and averages over many sites."}], "members": [{"member": "Co"}, {"member": "Ru", "r²SCAN": -2.45, "PBEsol": -2.41, "RPBE": -2.24}]}, {"quantity": "change in the ideal work of separation, in eV for each guest, when the boundary is parted into two free faces, with the guest in its lowest form on or just under either face", "methods_and_checks": [{"for": ["Co"], "about": "In our tests on 14 cases in metals, twice the area moved the lowest segregation energy by 0.04 eV on average (6% of the mean size, and at most 0.20 eV), and the change in the work of separation by 0.05 eV on average (5% of the mean size, and at most 0.39 eV). Harder searches on other potentials found a form over 0.05 eV lower, in the bulk or at the boundary, in none of 40 random cases, and on the faces in 1 of 40. This sort passed its lab check, of the sign of a guest's effect on cohesion in metals. Most of those measurements are loose, and the size of the change is unchecked."}, {"for": ["Ru"], "about": "r²SCAN relaxations, from a learned potential's search, with the other methods as single points on those structures, scaled to their own lattices. They're at 0 K, with one guest in a small periodic cell. In our tests on 14 cases in metals, twice the area moved the lowest segregation energy by 0.04 eV on average (6% of the mean size, and at most 0.20 eV), and the change in the work of separation by 0.05 eV on average (5% of the mean size, and at most 0.39 eV). Harder searches on other potentials found a form over 0.05 eV lower, in the bulk or at the boundary, in none of 40 random cases, and on the faces in 1 of 40. This sort passed its lab check, of the sign of a guest's effect on cohesion in metals. Most of those measurements are loose, and the size of the change is unchecked."}], "members": [{"member": "Co"}, {"member": "Ru", "note": "In r²SCAN, PBEsol and RPBE, on the faces, the cell without the guest is magnetic, which may be an artefact.", "r²SCAN": -2.67, "PBEsol": -2.67, "RPBE": -2.68}]}]}